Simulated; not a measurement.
{"material": "Fm-3m LuS(100) on Cmcm Al₂TiO₅(010)", "family": "metals on semiconductors and insulators", "design": {"substrate": "Al2TiO5", "film": "LuS", "fit": 1}, "method": "One abrupt interface between two stoichiometric slabs in vacuum, at 0 K, with the film strained to the substrate. Indices are on the axes of each space group's standard setting. Each crystal was relaxed beforehand in r²SCAN+rVV10 in VASP. The learned potential PET-MAD ranked its faces and endings, and with D3 chose the arrangement, and but for magnetic metals and some other magnets set the film's thinning and inner displacements and each slab's far face, which DFT holds as they are. r²SCAN+rVV10 in our DFT code (PAW, 480 eV, dipole correction) relaxed up to 6 Å on each side of the interface, and the same atoms of each slab alone, for up to three pairs of endings. The values are those of the pair with the highest work of separation less the cost of its two cuts, which is the potential's less what the bare slabs gain in DFT. Band edges are those of the unstrained bulk crystals in HSE06, plus any spin–orbit shift from r²SCAN in VASP, lined up by the atoms' potentials in each slab's middle, and followed to the interface along any field there.", "check_against_measurements": {"summary": "The barriers were compared with published measurements on 249 pairs, whatever face was measured and with a pair's two barriers related by its measured gap, and were 0.45 eV off for electrons and 0.53 for holes (root mean square), with the largest misses on wide gaps. Their differences between two substrates under one metal beat predicting none, though for electrons only narrowly without the gaps of over 5 eV, but those between two metals on one substrate didn't: they were 0.44 eV off against 0.38, though 70% of those measured at 0.2 eV or more had the right sign. The works were compared with those of 62 pairs, mostly from liquid drops on ceramics or glass and then raised by 28% (the median by which the solid metals' calculated surface energies exceed their liquids' measured surface tensions), and were 0.76 J/m² too high on average, most of all on nitrides, SiC and diamond, and their differences were worse than predicting none (1.04 against 0.54 J/m²). The dipole is unchecked. Where two metals' barriers were calculated to differ by 0.65 eV or more, the measured difference was typically a third of that, so a ranking of metals is the calculation's, and may not hold in real contacts. The 25 electron barriers that were calculated at 0.6 eV or less, with 1.5 eV or more for holes, were 0.5 eV too low on average. About a fifth of the library was added after this comparison: most of its magnets, ordered alloys and semimetals, every crystal of over 24 atoms, and those with Pr, Nd or a noble gas. Eleven electron barriers with those metals, seven of them Cr's, were then 0.77 eV off, or 0.43 without Cr on BN, which was 2.2 eV too low. Three more were stopped unfinished.", "properties": {"electron barrier": {"bar": "missed, with an error in a change of substrate of 0.63 eV, against a bar of 0.40 and 1.31 for predicting no change", "least_change_taken_as_resolved": "0.65 eV"}, "hole barrier": {"bar": "missed, with an error in a change of substrate of 0.80 eV, against a bar of 0.40 and 1.71 for predicting no change", "least_change_taken_as_resolved": "0.8 eV"}}, "failed": {"a barrier's change between two metals on one substrate": "an error of 0.44 eV, against a bar of 0.40 and 0.38 for predicting no change", "work of separation": "an error in a change of 1.04 J/m², against a bar of 0.45 and 0.54 for predicting no change"}}, "known_limit": "Against measurements of liquid metals on crystals with a gap, this method's works of separation did worse than predicting no change. They are those of ideal, clean faces, and can be many times the measured ones, above all on diamond, SiC and nitrides. Where our DFT code holds a lanthanide's 4f shell in the core, it uses pslibrary's PAW files with an added f projector. That projector was set by agreement with VASP, so a repeat in VASP isn't wholly independent. Our DFT code often warns that a k-mesh, which is shifted off Γ, lacks the crystal's symmetry. For 107 bulk crystals with that warning, the HSE06 gaps were within 0.1 eV of VASP's. Its effect on the slabs is untested.", "warnings": ["The 4f electrons of Lu are held in the core, as for a trivalent atom, by pslibrary's PAW files with an added f projector that was set by agreement with VASP.", "Nothing tests how far the two crystals would react in time, or whether this interface could be grown. Other faces, endings or oxygen contents can give very different values."], "caution": "Some of these results are doubtful; see the notes after them.", "substrate": {"formula": "Al2TiO5", "space_group": "Cmcm", "lattice_lengths_A": [3.59, 9.327, 9.641], "face": "(010)", "cells_in_the_ending": 1, "outer_planes_before_relaxing": "O₂, Al₂ at 0.9 Å, TiO₂ at 1.3 Å, O₂ at 1.9 Å", "on_the_relaxed_bare_face": "each element's outermost atom lies at a depth of 0.0 Å for O, 1.0 Å for Ti and 1.1 Å for Al", "hse06_gap_eV": 4.72, "r2scan_rvv10_gap_without_spin_orbit_coupling_eV": 3.43, "spin_orbit_coupling_included": false, "bare_ionisation_energy_eV": 9.01, "bare_electron_affinity_eV": 4.29}, "film": {"formula": "LuS", "space_group": "Fm-3m", "lattice_lengths_A": [5.339, 5.339, 5.339], "face": "(100)", "cells_in_the_ending": 1, "outer_planes_before_relaxing": "LuS, LuS at 2.7 Å", "on_the_relaxed_bare_face": "each element's outermost atom lies at a depth of 0.0 Å for S and 0.4 Å for Lu", "note": "The lattice lengths are the unstrained crystal's, and the bare levels the strained film's.", "bare_work_function_eV": 2.43}, "fit": "5 cells of LuS(100) on 2 of Al₂TiO₅(010), with [011] along [100], in 69.2 Å² and 178 atoms; the film is strained by +2.1% and −4.9% in the plane and +0.4% along its normal", "values": {"electron_barrier_eV": 0.49, "hole_barrier_eV": 4.24, "work_of_separation_J_per_m2": 1.45, "shortest_distance_across_A": 2.11, "interface_dipole_eV": -2.35}, "standard_errors": {"electron_barrier_eV": 0.2, "hole_barrier_eV": 0.2, "interface_dipole_eV": 0.2}, "definitions": {"electron_barrier_eV": "The substrate's conduction edge less the Fermi level.", "hole_barrier_eV": "The Fermi level less the substrate's valence edge.", "work_of_separation_J_per_m2": "The energy to part the interface into two relaxed slabs, with the film still strained.", "shortest_distance_across_A": "The shortest distance between an atom of the substrate and one of the film.", "interface_dipole_eV": "How far joining raises the film's levels against the substrate's, from where a common vacuum level puts them.", "standard_errors": "Rough allowances for tied endings, a field in a slab, charge in r²SCAN's bands or a semimetal's gap on the k-mesh. They aren't statistical, and leave out the method's own error."}, "search": ["the learned potential PET-MAD, with D3's dispersion, relaxed 32 placings, and has a work of separation of 1.53 J/m² for this one", "Al₂TiO₅ ends, before relaxing and in one cell of its face, in O₂, Al₂ at 0.9 Å, TiO₂ at 1.3 Å, O₂ at 1.9 Å", "LuS ends, before relaxing and in one cell of its face, in LuS, LuS at 2.7 Å"], "other_endings": [], "bonding": "shortest distance across 2.11 Å (Lu–O, the film's atom first); contacts within 1.17 times their covalent radii and 0.7 Å of both atoms' shortest: Lu–O 5.8 per nm² at 2.11–2.13 Å, Lu–Al 1.4 per nm² at 3.06 Å", "structure": {"cell_A": [[3.59, 0.0, 0.0], [0.0, 19.282, 0.0], [0.0, 0.0, 44.8]], "symbols": "O O Al Al Ti O O O O O O Ti Al Al O O O O Al Al Ti O O O O O O Ti Al Al O O O O Al Al Ti O O O O O O Ti Al Al O O O O Al Al Ti O O O O O O Ti Al Al O O O O Al Al Ti O O O O O O Ti Al Al O O O O Al Al Ti O O O O O O Ti Al Al O O O O Al Al Ti O O O O O O Ti Al Al O O O O Al Al Ti O O O O O O Ti Al Al O O Lu S Lu S Lu S Lu S Lu S Lu S Lu S Lu S Lu S Lu S Lu S Lu S Lu S Lu S Lu S Lu S Lu S Lu S Lu S Lu S Lu S Lu S Lu S Lu S Lu S", "substrate_atoms": 128, "positions_from_the_learned_potential_A": [[3.59, 3.85, 6.82], [3.59, 0.97, 6.83], [3.59, 9.21, 7.9], [3.59, 5.26, 7.9], [3.59, 2.41, 7.85], [1.79, 5.52, 8.09], [1.79, 8.95, 8.1], [3.59, 7.23, 8.55], [1.79, 2.41, 8.79], [3.59, 4.2, 9.41], [3.59, 0.62, 9.41], [1.79, 7.23, 9.37], [1.79, 0.65, 9.78], [1.79, 4.17, 9.78], [1.79, 5.93, 10.64], [1.79, 8.53, 10.64], [1.79, 3.68, 11.51], [1.79, 1.14, 11.51], [1.8, 9.1, 12.39], [1.8, 5.36, 12.39], [1.8, 2.41, 12.8], [0.0, 5.46, 12.83], [0.0, 9.0, 12.83], [1.8, 7.23, 13.27], [0.0, 2.41, 13.55], [1.8, 4.18, 14.0], [1.8, 0.64, 14.0], [0.0, 7.23, 14.02], [0.0, 0.54, 14.43], [0.0, 4.28, 14.43], [0.0, 5.95, 15.33], [0.0, 8.51, 15.33], [3.59, 3.69, 16.16], [3.59, 1.13, 16.16], [3.59, 9.1, 17.05], [3.59, 5.36, 17.05], [0.0, 2.41, 17.47], [1.8, 5.46, 17.49], [1.8, 9.0, 17.49], [0.0, 7.23, 17.93], [1.8, 2.41, 18.22], [3.59, 4.18, 18.66], [3.59, 0.64, 18.66], [1.8, 7.23, 18.68], [1.8, 0.54, 19.1], [1.8, 4.28, 19.1], [1.8, 5.97, 20.01], [1.79, 8.51, 20.01], [1.79, 3.74, 20.88], [1.8, 1.13, 20.84], [1.8, 8.98, 21.72], [1.8, 5.43, 21.71], [1.8, 2.4, 22.11], [0.0, 5.52, 22.2], [0.0, 8.95, 22.2], [1.8, 7.24, 22.78], [0.0, 2.49, 22.88], [1.8, 4.16, 23.42], [1.8, 0.63, 23.36], [0.0, 7.2, 23.6], [3.59, 0.56, 23.93], [0.0, 4.28, 23.59], [0.0, 5.7, 24.79], [0.0, 8.72, 24.79], [3.59, 13.49, 6.82], [3.59, 10.61, 6.83], [3.59, 18.85, 7.9], [3.59, 14.9, 7.9], [3.59, 12.05, 7.85], [1.79, 15.16, 8.09], [1.79, 18.59, 8.1], [3.59, 16.88, 8.55], [1.79, 12.05, 8.79], [3.59, 13.85, 9.41], [3.59, 10.26, 9.41], [1.79, 16.87, 9.37], [1.79, 10.29, 9.78], [1.79, 13.81, 9.78], [1.79, 15.57, 10.64], [1.79, 18.17, 10.64], [1.79, 13.32, 11.51], [1.79, 10.78, 11.51], [1.8, 18.74, 12.39], [1.8, 15.0, 12.39], [1.8, 12.05, 12.8], [0.0, 15.1, 12.83], [0.0, 18.64, 12.83], [1.8, 16.87, 13.27], [0.0, 12.05, 13.55], [1.8, 13.82, 14.0], [1.8, 10.28, 14.0], [0.0, 16.87, 14.02], [0.0, 10.18, 14.43], [0.0, 13.92, 14.43], [0.0, 15.59, 15.33], [0.0, 18.15, 15.33], [3.59, 13.33, 16.16], [3.59, 10.77, 16.16], [3.59, 18.74, 17.05], [3.59, 15.0, 17.05], [0.0, 12.05, 17.47], [1.8, 15.1, 17.49], [1.8, 18.64, 17.49], [0.0, 16.87, 17.93], [1.8, 12.05, 18.22], [3.59, 13.82, 18.66], [3.59, 10.28, 18.66], [1.8, 16.87, 18.68], [1.8, 10.18, 19.1], [1.8, 13.92, 19.1], [1.79, 15.57, 19.98], [1.79, 18.15, 20.01], [1.79, 13.34, 20.89], [1.79, 10.72, 20.9], [1.8, 18.76, 21.72], [1.8, 15.06, 21.65], [1.79, 12.03, 22.14], [0.0, 15.04, 22.12], [0.0, 18.6, 22.18], [1.8, 16.79, 22.56], [3.59, 12.03, 22.97], [1.8, 13.75, 23.5], [1.8, 10.31, 23.45], [0.0, 16.89, 23.27], [0.0, 10.13, 23.62], [0.0, 13.99, 23.63], [0.0, 15.5, 24.64], [0.0, 18.07, 24.67], [0.01, 16.8, 37.64], [1.8, 14.87, 37.98], [1.8, 14.87, 35.14], [0.0, 16.8, 35.07], [0.0, 16.8, 32.43], [1.8, 14.87, 32.43], [1.8, 14.85, 29.8], [0.01, 16.79, 29.68], [0.0, 16.77, 26.41], [1.8, 14.88, 27.1], [0.01, 12.94, 37.64], [1.8, 11.02, 37.98], [1.8, 11.02, 35.14], [0.0, 12.95, 35.07], [0.0, 12.95, 32.43], [1.8, 11.02, 32.43], [1.8, 11.03, 29.71], [0.01, 12.94, 29.82], [0.01, 12.94, 27.29], [1.8, 11.05, 26.85], [0.01, 9.09, 37.64], [1.8, 7.16, 37.98], [1.8, 7.16, 35.14], [0.0, 9.09, 35.07], [0.0, 9.09, 32.43], [1.8, 7.16, 32.43], [1.8, 7.17, 29.8], [0.01, 9.1, 29.7], [0.01, 9.09, 26.94], [1.8, 7.18, 27.12], [0.01, 5.23, 37.64], [1.8, 3.3, 37.98], [1.8, 3.3, 35.14], [0.0, 5.23, 35.07], [0.0, 5.23, 32.43], [1.8, 3.3, 32.43], [1.8, 3.3, 29.73], [0.01, 5.23, 29.7], [0.0, 5.27, 26.92], [1.8, 3.31, 26.93], [0.01, 1.38, 37.64], [1.8, 18.73, 37.98], [1.8, 18.73, 35.14], [0.0, 1.38, 35.07], [0.0, 1.38, 32.43], [1.8, 18.73, 32.43], [1.8, 18.73, 29.81], [0.0, 1.37, 29.71], [0.0, 1.36, 26.95], [1.8, 18.65, 27.15]], "relaxed_positions_A": [[3.59, 3.85, 6.82], [3.59, 0.97, 6.83], [3.59, 9.21, 7.9], [3.59, 5.26, 7.9], [3.59, 2.41, 7.85], [1.79, 5.52, 8.09], [1.79, 8.95, 8.1], [3.59, 7.23, 8.55], [1.79, 2.41, 8.79], [3.59, 4.2, 9.41], [3.59, 0.62, 9.41], [1.79, 7.23, 9.37], [1.79, 0.65, 9.78], [1.79, 4.17, 9.78], [1.79, 5.93, 10.64], [1.79, 8.53, 10.64], [1.79, 3.68, 11.51], [1.79, 1.14, 11.51], [1.8, 9.1, 12.39], [1.8, 5.36, 12.39], [1.8, 2.41, 12.8], [0.0, 5.46, 12.83], [0.0, 9.0, 12.83], [1.8, 7.23, 13.27], [0.0, 2.41, 13.55], [1.8, 4.18, 14.0], [1.8, 0.64, 14.0], [0.0, 7.23, 14.02], [0.0, 0.54, 14.43], [0.0, 4.28, 14.43], [0.0, 5.95, 15.33], [0.0, 8.51, 15.33], [3.59, 3.69, 16.16], [3.59, 1.13, 16.16], [3.59, 9.1, 17.05], [3.59, 5.36, 17.05], [0.0, 2.41, 17.47], [1.8, 5.46, 17.49], [1.8, 9.0, 17.49], [0.0, 7.23, 17.93], [1.8, 2.41, 18.22], [3.59, 4.18, 18.66], [3.59, 0.64, 18.66], [1.8, 7.23, 18.68], [1.8, 0.54, 19.1], [1.8, 4.28, 19.1], [1.8, 5.97, 20.0], [1.8, 8.51, 20.0], [1.8, 3.73, 20.85], [1.8, 1.14, 20.82], [1.8, 9.02, 21.72], [1.8, 5.4, 21.71], [1.8, 2.39, 22.15], [0.0, 5.52, 22.18], [0.0, 8.97, 22.19], [1.8, 7.25, 22.76], [0.0, 2.54, 22.88], [1.8, 4.19, 23.38], [1.8, 0.64, 23.32], [0.0, 7.21, 23.57], [3.59, 0.54, 24.02], [0.0, 4.31, 23.6], [0.0, 5.69, 24.81], [0.0, 8.73, 24.82], [3.59, 13.49, 6.82], [3.59, 10.61, 6.83], [3.59, 18.85, 7.9], [3.59, 14.9, 7.9], [3.59, 12.05, 7.85], [1.79, 15.16, 8.09], [1.79, 18.59, 8.1], [3.59, 16.88, 8.55], [1.79, 12.05, 8.79], [3.59, 13.85, 9.41], [3.59, 10.26, 9.41], [1.79, 16.87, 9.37], [1.79, 10.29, 9.78], [1.79, 13.81, 9.78], [1.79, 15.57, 10.64], [1.79, 18.17, 10.64], [1.79, 13.32, 11.51], [1.79, 10.78, 11.51], [1.8, 18.74, 12.39], [1.8, 15.0, 12.39], [1.8, 12.05, 12.8], [0.0, 15.1, 12.83], [0.0, 18.64, 12.83], [1.8, 16.87, 13.27], [0.0, 12.05, 13.55], [1.8, 13.82, 14.0], [1.8, 10.28, 14.0], [0.0, 16.87, 14.02], [0.0, 10.18, 14.43], [0.0, 13.92, 14.43], [0.0, 15.59, 15.33], [0.0, 18.15, 15.33], [3.59, 13.33, 16.16], [3.59, 10.77, 16.16], [3.59, 18.74, 17.05], [3.59, 15.0, 17.05], [0.0, 12.05, 17.47], [1.8, 15.1, 17.49], [1.8, 18.64, 17.49], [0.0, 16.87, 17.93], [1.8, 12.05, 18.22], [3.59, 13.82, 18.66], [3.59, 10.28, 18.66], [1.8, 16.87, 18.68], [1.8, 10.18, 19.1], [1.8, 13.92, 19.1], [1.8, 15.57, 19.97], [1.8, 18.15, 20.0], [1.8, 13.32, 20.85], [1.8, 10.73, 20.87], [1.8, 18.78, 21.71], [1.8, 15.02, 21.66], [1.8, 12.03, 22.16], [0.0, 15.03, 22.1], [0.0, 18.58, 22.14], [1.8, 16.78, 22.53], [3.59, 12.03, 23.0], [1.8, 13.77, 23.43], [1.8, 10.3, 23.41], [0.0, 16.88, 23.23], [0.0, 10.11, 23.64], [0.0, 14.01, 23.63], [0.0, 15.5, 24.63], [0.0, 18.03, 24.66], [0.0, 16.79, 37.63], [1.8, 14.86, 37.97], [1.8, 14.86, 35.13], [0.0, 16.79, 35.06], [0.0, 16.79, 32.42], [1.8, 14.86, 32.42], [1.8, 14.82, 29.77], [0.0, 16.78, 29.72], [0.0, 16.75, 26.35], [1.8, 14.87, 27.12], [0.0, 12.93, 37.63], [1.8, 11.01, 37.97], [1.8, 11.0, 35.13], [0.0, 12.93, 35.06], [0.0, 12.93, 32.42], [1.8, 11.01, 32.42], [1.8, 11.05, 29.65], [0.0, 12.93, 29.82], [0.0, 12.94, 27.29], [1.8, 11.06, 26.83], [0.0, 9.08, 37.63], [1.8, 7.15, 37.97], [1.8, 7.15, 35.13], [0.0, 9.08, 35.06], [0.0, 9.08, 32.42], [1.8, 7.15, 32.42], [1.8, 7.16, 29.79], [0.0, 9.1, 29.71], [0.0, 9.11, 26.91], [1.8, 7.19, 27.13], [0.0, 5.22, 37.63], [1.8, 3.29, 37.97], [1.8, 3.29, 35.13], [0.0, 5.22, 35.06], [0.0, 5.22, 32.42], [1.8, 3.29, 32.42], [1.8, 3.29, 29.72], [0.0, 5.23, 29.69], [0.0, 5.29, 26.88], [1.8, 3.34, 26.95], [0.0, 1.36, 37.63], [1.8, 18.72, 37.97], [1.8, 18.72, 35.13], [0.0, 1.37, 35.06], [0.0, 1.36, 32.42], [1.8, 18.72, 32.42], [1.8, 18.74, 29.78], [0.0, 1.37, 29.69], [0.0, 1.37, 26.97], [1.8, 18.65, 27.14]], "largest_force_eV_per_A": 0.04}, "notes_on_the_results": {"warnings": ["The Fermi level has reached r²SCAN's own conduction band, whose carriers hold it back, so the barriers are less sure. The edges are read just behind the relaxed atoms."]}, "run_times": ["structure search with the learned potential PET-MAD and D3 (178 atoms): 379 s on 16 vCPUs (AMD EPYC).", "r²SCAN+rVV10 potentials and edges of a bulk crystal in our DFT code (16 atoms): 7 s on 16 vCPUs (AMD EPYC).", "HSE06 band edges of a bulk crystal in our DFT code (16 atoms): 11 s on 16 vCPUs (AMD EPYC).", "r²SCAN+rVV10 relaxation of a slab in our DFT code, 2 runs (50 to 178 atoms): 269 to 9,328 s each on 16 vCPUs (Intel Xeon).", "r²SCAN+rVV10 single point of a slab in our DFT code, 2 runs (50 to 178 atoms): 212 to 4,852 s each on 16 vCPUs (Intel Xeon).", "r²SCAN+rVV10 relaxation of a slab in our DFT code (128 atoms): 240 s on 16 vCPUs (Intel Xeon).", "r²SCAN+rVV10 single point of a slab in our DFT code (128 atoms): 113 s on 16 vCPUs (Intel Xeon)."]}